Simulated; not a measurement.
{"series": "Adsorption of HCl on AlN(10-10)", "what_changes": "how the surface is ended", "about": "These values are gathered from the members' own records, and the series may have further members that aren't given here. A pair of members is compared in the methods that have both. The methods disagree on it if two put it in opposite orders, each by more than any stated margin, and it's otherwise too close to tell if one is within that margin. Signs are counted likewise. A percentage is null where the mean size is within the margin. Agreement between methods doesn't show that they're right.", "quantities": [{"quantity": "adsorption energy, in eV", "methods_and_checks": ["Plane-wave PAW DFT, with one adsorbate in a periodic slab's cell. A learned potential proposed the poses, r²SCAN+rVV10 relaxed the best, and the other functionals took its lowest structure, which they relaxed again on metals and left as it was elsewhere, so another form may be lower in them. Each value is for the lowest structure found in which the adsorbate stays whole, counted from the clean slab and the free adsorbate, and is negative for binding. A member that reacted in every start, or in effect in its lowest structure, is missing. Reactions weren't searched for and no barrier was calculated, so a member with no remark on a lower product may be only metastable too. Members can also differ in their cell, as each one's coverage shows, and unlike surfaces in their slab's thickness and in how fully they're ended."], "members": [{"member": "AlN(10-10), with one F on each top Al and one H on each top N", "note": "1.1 per nm²; no bond to the surface; its class is unchecked against measurements", "r²SCAN+rVV10": -0.44, "rev-vdW-DF2": -0.37, "RPBE-D3": -0.39, "HSE06-D3": -0.44, "ωB97M-V": -0.43}, {"member": "AlN(10-10), with one NH₂ on each top Al and one H on each top N", "note": "1.1 per nm²; no bond to the surface; the search also met a lower product of a reaction, at -1.53 eV in r²SCAN+rVV10; its class is unchecked against measurements", "r²SCAN+rVV10": -0.18, "rev-vdW-DF2": -0.16, "RPBE-D3": -0.17, "HSE06-D3": -0.19, "ωB97M-V": -0.18}], "agreement": {"margin": 0.05, "all methods": {"on_each_member's_sign": {"agree": 2, "disagree": 0}, "on_each_pair's_order": {"agree": 1, "disagree": 0}}, "rev-vdW-DF2 against r²SCAN+rVV10": {"on_each_member's_sign": {"agree": 2, "disagree": 0}, "on_each_pair's_order": {"agree": 1, "disagree": 0}, "mean_difference": 0.045, "mean_absolute_difference_as_percent_of_the_mean_size": 14.5, "mean_absolute_difference_in_changes_between_members_as_percent_of_their_mean_size": 19.2}, "RPBE-D3 against r²SCAN+rVV10": {"on_each_member's_sign": {"agree": 2, "disagree": 0}, "on_each_pair's_order": {"agree": 1, "disagree": 0}, "mean_difference": 0.03, "mean_absolute_difference_as_percent_of_the_mean_size": 9.7, "mean_absolute_difference_in_changes_between_members_as_percent_of_their_mean_size": 15.4}, "HSE06-D3 against r²SCAN+rVV10": {"on_each_member's_sign": {"agree": 2, "disagree": 0}, "on_each_pair's_order": {"agree": 1, "disagree": 0}, "mean_difference": -0.005, "mean_absolute_difference_as_percent_of_the_mean_size": 1.6, "mean_absolute_difference_in_changes_between_members_as_percent_of_their_mean_size": 3.8}, "ωB97M-V against r²SCAN+rVV10": {"on_each_member's_sign": {"agree": 2, "disagree": 0}, "on_each_pair's_order": {"agree": 1, "disagree": 0}, "mean_difference": 0.005, "mean_absolute_difference_as_percent_of_the_mean_size": 1.6, "mean_absolute_difference_in_changes_between_members_as_percent_of_their_mean_size": 3.8}}}]}